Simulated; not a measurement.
{"series": "Pairs of an interstitial O with a defect on a site of Ga in crystalline InGaZnO4 with Ga and Zn ordered, at the charge +2", "what_changes": "the partner", "about": "These values are gathered from the members' own records, and the series may have further members that aren't given here. A pair of members is compared in the methods that have both. The methods disagree on it if two put it in opposite orders, each by more than any stated margin, and it's otherwise too close to tell if one is within that margin. Signs are counted likewise. A percentage is null where the mean size is within the margin. Agreement between methods doesn't show that they're right.", "quantities": [{"quantity": "the relaxation volume with the Fermi level tied to the conduction band's edge, in Å³", "methods_and_checks": ["Plane-wave PAW DFT, from supercells' stresses, with each method on its own lattice. Against measurements, and as a share of their mean size, HSE06 missed the volumes of 12 dopants in Si, Ge, GaAs and diamond by 20% on average, the pressure shifts of 16 levels in Si, Ge, GaAs and InP by 19%, and the traceless dipoles of 6 defects in Si and diamond by 26%, with every clear sign right. Most of those levels' shifts are largely the band's own. No other host was checked, and so no oxide or nitride."], "members": [{"member": "Al on a site of Ga", "HSE06": 20.6, "DD-r²SCAN": 19.6, "r²SCAN": 19.4}, {"member": "Si on a site of Ga", "note": "In the search this pair lay above its separated parts at every Fermi level, so it isn't bound, and would last only while they can't move.", "HSE06": 18.5, "DD-r²SCAN": 17.6, "HSEsol": 17.3}], "agreement": {"margin": 0.7, "all methods": {"on_each_member's_sign": {"agree": 2, "disagree": 0}, "on_each_pair's_order": {"agree": 1, "disagree": 0}}, "DD-r²SCAN against HSE06": {"on_each_member's_sign": {"agree": 2, "disagree": 0}, "on_each_pair's_order": {"agree": 1, "disagree": 0}, "mean_difference": -0.95, "mean_absolute_difference_as_percent_of_the_mean_size": 4.9, "mean_absolute_difference_in_changes_between_members_as_percent_of_their_mean_size": 4.8}}}]}